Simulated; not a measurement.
{"material": "I4₁md NbP(103) on C2/c Ta₂O₅(110)", "family": "metals on semiconductors and insulators", "design": {"substrate": "Ta2O5", "film": "NbP", "fit": 1}, "method": "One abrupt interface between two stoichiometric slabs in vacuum, at 0 K, with the film strained to the substrate. Indices are on the axes of each space group's standard setting. Each crystal was relaxed beforehand in r²SCAN+rVV10 in VASP. The learned potential PET-MAD ranked its faces and endings, and with D3 chose the arrangement, and but for magnetic metals and some other magnets set the film's thinning and inner displacements and each slab's far face, which DFT holds as they are. r²SCAN+rVV10 in our DFT code (PAW, 480 eV, dipole correction) relaxed up to 6 Å on each side of the interface, and the same atoms of each slab alone, for up to three pairs of endings. The values are those of the pair with the highest work of separation less the cost of its two cuts, which is the potential's less what the bare slabs gain in DFT. Band edges are those of the unstrained bulk crystals in HSE06, plus any spin–orbit shift from r²SCAN in VASP, lined up by the atoms' potentials in each slab's middle, and followed to the interface along any field there.", "check_against_measurements": {"summary": "The barriers were compared with published measurements on 249 pairs, whatever face was measured and with a pair's two barriers related by its measured gap, and were 0.45 eV off for electrons and 0.53 for holes (root mean square), with the largest misses on wide gaps. Their differences between two substrates under one metal beat predicting none, though for electrons only narrowly without the gaps of over 5 eV, but those between two metals on one substrate didn't: they were 0.44 eV off against 0.38, though 70% of those measured at 0.2 eV or more had the right sign. The works were compared with those of 62 pairs, mostly from liquid drops on ceramics or glass and then raised by 28% (the median by which the solid metals' calculated surface energies exceed their liquids' measured surface tensions), and were 0.76 J/m² too high on average, most of all on nitrides, SiC and diamond, and their differences were worse than predicting none (1.04 against 0.54 J/m²). The dipole is unchecked. Where two metals' barriers were calculated to differ by 0.65 eV or more, the measured difference was typically a third of that, so a ranking of metals is the calculation's, and may not hold in real contacts. The 25 electron barriers that were calculated at 0.6 eV or less, with 1.5 eV or more for holes, were 0.5 eV too low on average. About a fifth of the library was added after this comparison: most of its magnets, ordered alloys and semimetals, every crystal of over 24 atoms, and those with Pr, Nd or a noble gas. Eleven electron barriers with those metals, seven of them Cr's, were then 0.77 eV off, or 0.43 without Cr on BN, which was 2.2 eV too low. Three more were stopped unfinished.", "properties": {"electron barrier": {"bar": "missed, with an error in a change of substrate of 0.63 eV, against a bar of 0.40 and 1.31 for predicting no change", "least_change_taken_as_resolved": "0.65 eV"}, "hole barrier": {"bar": "missed, with an error in a change of substrate of 0.80 eV, against a bar of 0.40 and 1.71 for predicting no change", "least_change_taken_as_resolved": "0.8 eV"}}, "failed": {"a barrier's change between two metals on one substrate": "an error of 0.44 eV, against a bar of 0.40 and 0.38 for predicting no change", "work of separation": "an error in a change of 1.04 J/m², against a bar of 0.45 and 0.54 for predicting no change"}}, "known_limit": "Against measurements of liquid metals on crystals with a gap, this method's works of separation did worse than predicting no change. They are those of ideal, clean faces, and can be many times the measured ones, above all on diamond, SiC and nitrides. Our DFT code often warns that a k-mesh, which is shifted off Γ, lacks the crystal's symmetry. For 107 bulk crystals with that warning, the HSE06 gaps were within 0.1 eV of VASP's. Its effect on the slabs is untested.", "warnings": ["This is the B form of Ta₂O₅, which is made under pressure, and not the form of usual films.", "Nothing tests how far the two crystals would react in time, or whether this interface could be grown. Other faces, endings or oxygen contents can give very different values."], "caution": "Some of these results are doubtful; see the notes after them.", "substrate": {"formula": "Ta2O5", "space_group": "C2/c", "lattice_lengths_A": [12.798, 4.838, 5.511], "face": "(110)", "cells_in_the_ending": 1, "outer_planes_before_relaxing": "TaO₂, O₂ at 1.0 Å, TaO at 1.4 Å, TaO at 2.2 Å", "on_the_relaxed_bare_face": "each element's outermost atom lies at a depth of 0.0 Å for O and 0.6 Å for Ta", "hse06_gap_eV": 4.69, "r2scan_rvv10_gap_without_spin_orbit_coupling_eV": 3.68, "spin_orbit_coupling_included": true, "bare_ionisation_energy_eV": 7.62, "bare_electron_affinity_eV": 2.94}, "film": {"formula": "NbP", "space_group": "I4_1md", "lattice_lengths_A": [3.334, 3.334, 11.399], "face": "(103)", "cells_in_the_ending": 1, "outer_planes_before_relaxing": "P, NbP at 0.6 Å, Nb at 1.3 Å, P at 2.5 Å", "on_the_relaxed_bare_face": "each element's outermost atom lies at a depth of 0.0 Å for P and 0.8 Å for Nb", "note": "The lattice lengths are the unstrained crystal's, and the bare levels the strained film's.", "bare_work_function_eV": 4.97}, "fit": "3 cells of NbP(103) on 2 of Ta₂O₅(110), with [3-1-1] along [1-12], in 73.3 Å² and 172 atoms; the film is strained by −0.5% and −2.8% in the plane and +1.4% along its normal", "values": {"electron_barrier_eV": 1.71, "hole_barrier_eV": 2.98, "work_of_separation_J_per_m2": 0.98, "shortest_distance_across_A": 2.11, "interface_dipole_eV": 0.32}, "standard_errors": {}, "definitions": {"electron_barrier_eV": "The substrate's conduction edge less the Fermi level.", "hole_barrier_eV": "The Fermi level less the substrate's valence edge.", "work_of_separation_J_per_m2": "The energy to part the interface into two relaxed slabs, with the film still strained.", "shortest_distance_across_A": "The shortest distance between an atom of the substrate and one of the film.", "interface_dipole_eV": "How far joining raises the film's levels against the substrate's, from where a common vacuum level puts them."}, "search": ["the learned potential PET-MAD, with D3's dispersion, relaxed 32 placings, and has a work of separation of 1.04 J/m² for this one", "Ta₂O₅ ends, before relaxing and in one cell of its face, in TaO₂, O₂ at 1.0 Å, TaO at 1.4 Å, TaO at 2.2 Å", "NbP ends, before relaxing and in one cell of its face, in P, NbP at 0.6 Å, Nb at 1.3 Å, P at 2.5 Å"], "other_endings": [], "bonding": "shortest distance across 2.11 Å (Nb–O, the film's atom first); contacts within 1.17 times their covalent radii and 0.7 Å of both atoms' shortest: Nb–O 4.1 per nm² at 2.11–2.24 Å, P–Ta 4.1 per nm² at 2.49–2.78 Å", "structure": {"cell_A": [[3.926, 6.655, 0.0], [-7.096, 6.655, 0.0], [0.0, 0.0, 43.2]], "symbols": "O Ta O O O Ta O O Ta O O O Ta O O Ta O O O Ta O O Ta O O O Ta O O Ta O O O Ta O O Ta O O O Ta O O Ta O O O Ta O O Ta O O O Ta O O Ta O O O Ta O O Ta O O O Ta O O Ta O O O Ta O O Ta O O O Ta O O Ta O O O Ta O O Ta O O O Ta O O Ta O O O Ta O O Ta O O O Ta O Nb Nb P P Nb Nb P P Nb Nb P P Nb Nb P P Nb Nb P P Nb Nb P P Nb Nb P P Nb Nb P P Nb Nb P P Nb Nb P P Nb Nb P P Nb Nb P P Nb Nb P P Nb Nb P P Nb Nb P P", "substrate_atoms": 112, "positions_from_the_learned_potential_A": [[1.06, 6.51, 6.55], [-4.95, 8.28, 7.2], [-5.01, 10.1, 6.68], [-0.37, 3.93, 7.6], [0.43, 1.41, 7.7], [1.29, 5.0, 7.79], [-3.76, 8.42, 8.56], [2.85, 5.63, 8.64], [-0.53, 2.69, 9.03], [0.14, 5.96, 9.12], [1.29, 3.52, 9.45], [-3.08, 10.51, 10.19], [-3.01, 12.66, 10.16], [-0.12, 1.19, 10.26], [-4.53, 8.22, 11.18], [-4.9, 10.09, 11.23], [2.3, 5.55, 11.28], [-0.46, 5.79, 11.96], [0.66, 3.41, 12.22], [-4.19, 6.85, 12.45], [-3.68, 10.27, 12.73], [-2.66, 7.56, 13.2], [-0.57, 4.32, 13.48], [-5.41, 7.76, 13.71], [1.22, 5.38, 13.97], [-3.12, 12.29, 14.62], [0.15, 1.09, 14.74], [-0.21, 2.97, 14.79], [-4.55, 9.96, 15.65], [2.19, 5.18, 15.7], [-3.22, 7.29, 15.82], [-5.98, 7.55, 16.47], [0.66, 5.17, 16.73], [-4.19, 8.61, 16.95], [-3.68, 12.02, 17.24], [-2.66, 9.32, 17.71], [-0.57, 6.08, 17.99], [1.68, 2.86, 18.22], [-4.29, 7.14, 18.48], [0.04, 0.73, 19.15], [0.18, 2.85, 19.23], [-0.24, 4.72, 19.29], [2.51, 5.01, 20.26], [-3.33, 6.93, 20.24], [-3.24, 9.11, 20.37], [1.0, 2.73, 21.04], [-4.93, 6.91, 21.28], [-4.11, 10.3, 21.63], [-2.16, 7.2, 21.75], [-2.66, 11.18, 22.49], [-6.05, 7.82, 22.5], [1.75, 4.75, 22.83], [-4.46, 8.95, 22.91], [-0.08, 2.55, 23.82], [0.05, 4.51, 23.42], [-0.23, 6.47, 23.69], [-4.45, 6.51, 6.55], [0.56, 8.28, 7.2], [-3.42, 3.45, 6.68], [-1.96, 10.58, 7.6], [-1.15, 8.06, 7.7], [-4.22, 5.0, 7.79], [1.75, 8.42, 8.56], [-2.66, 5.63, 8.64], [-2.11, 9.35, 9.03], [-5.38, 5.96, 9.12], [-0.29, 10.18, 9.45], [-1.5, 3.86, 10.19], [-1.42, 6.01, 10.16], [-1.7, 7.84, 10.26], [0.98, 8.22, 11.18], [-3.31, 3.44, 11.23], [-3.21, 5.55, 11.28], [-5.98, 5.79, 11.96], [-0.93, 10.07, 12.22], [1.32, 6.85, 12.45], [-2.1, 3.61, 12.73], [2.85, 7.56, 13.2], [-2.15, 10.97, 13.48], [0.1, 7.76, 13.71], [-4.29, 5.38, 13.97], [-1.53, 5.64, 14.62], [-1.43, 7.75, 14.74], [-1.79, 9.63, 14.79], [-2.96, 3.3, 15.65], [-3.32, 5.18, 15.7], [2.29, 7.29, 15.82], [-0.46, 7.55, 16.47], [-4.85, 5.17, 16.73], [1.32, 8.61, 16.95], [-2.1, 5.37, 17.24], [-1.07, 2.66, 17.71], [-6.08, 6.08, 17.99], [0.1, 9.52, 18.22], [1.22, 7.14, 18.48], [-1.58, 7.39, 19.15], [-1.46, 9.52, 19.19], [-1.83, 11.38, 19.29], [-3.14, 5.07, 20.3], [2.2, 6.83, 20.21], [-1.65, 2.38, 20.24], [-0.58, 9.44, 20.96], [0.62, 6.98, 21.16], [-2.65, 3.47, 21.33], [-0.58, 0.55, 21.78], [-1.26, 4.52, 22.12], [-0.55, 7.87, 22.49], [-3.71, 4.71, 24.05], [1.04, 9.05, 22.83], [-1.49, 9.18, 23.61], [-1.6, 11.0, 24.1], [-5.7, 6.64, 24.04], [-0.26, 5.16, 36.56], [-2.51, 2.75, 36.1], [-0.16, 7.66, 36.65], [-2.51, 5.13, 35.65], [1.14, 6.67, 34.52], [-1.03, 4.34, 33.73], [1.18, 9.1, 33.72], [-0.96, 6.79, 33.11], [-3.64, 3.87, 31.86], [0.46, 5.95, 31.2], [-1.23, 4.09, 31.22], [0.52, 8.39, 30.55], [-2.17, 5.47, 29.31], [-0.42, 9.79, 28.68], [0.25, 5.7, 28.72], [-1.94, 3.33, 27.92], [-0.69, 7.09, 26.83], [-3.01, 4.78, 26.02], [-0.62, 9.47, 26.21], [-0.59, 4.81, 25.79], [-4.99, 9.6, 36.56], [-0.15, 0.53, 36.1], [2.21, 5.44, 36.65], [-0.14, 2.91, 35.65], [-3.6, 11.11, 34.52], [-5.76, 8.78, 33.73], [3.54, 6.89, 33.72], [1.4, 4.58, 33.11], [-1.28, 1.66, 31.86], [-4.27, 10.38, 31.2], [-5.97, 8.53, 31.22], [2.88, 6.17, 30.55], [0.19, 3.25, 29.3], [1.95, 7.55, 28.62], [-4.49, 10.13, 28.72], [0.45, 1.11, 27.97], [1.68, 4.86, 26.83], [-0.45, 2.4, 26.02], [1.72, 7.26, 26.09], [-5.12, 9.4, 25.64], [-2.63, 7.38, 36.56], [-4.88, 4.96, 36.1], [-2.52, 9.87, 36.65], [-4.87, 7.35, 35.65], [-1.23, 8.89, 34.52], [-3.39, 6.56, 33.73], [-1.19, 11.32, 33.72], [-3.33, 9.01, 33.11], [-6.01, 6.09, 31.86], [-1.9, 8.17, 31.2], [-3.6, 6.31, 31.22], [-1.86, 10.61, 30.56], [-4.52, 7.7, 29.32], [-2.78, 11.98, 28.64], [-2.09, 7.9, 28.72], [-4.31, 5.57, 27.99], [-3.03, 9.29, 26.87], [-5.21, 6.98, 26.04], [-3.03, 11.71, 26.11], [-2.82, 7.21, 25.54]], "relaxed_positions_A": [[1.06, 6.51, 6.55], [-4.95, 8.28, 7.2], [-5.01, 10.1, 6.68], [-0.37, 3.93, 7.6], [0.43, 1.41, 7.7], [1.29, 5.0, 7.79], [-3.76, 8.42, 8.56], [2.85, 5.63, 8.64], [-0.53, 2.69, 9.03], [0.14, 5.96, 9.12], [1.29, 3.52, 9.45], [-3.08, 10.51, 10.19], [-3.01, 12.66, 10.16], [-0.12, 1.19, 10.26], [-4.53, 8.22, 11.18], [-4.9, 10.09, 11.23], [2.3, 5.55, 11.28], [-0.46, 5.79, 11.96], [0.66, 3.41, 12.22], [-4.19, 6.85, 12.45], [-3.68, 10.27, 12.73], [-2.66, 7.56, 13.2], [-0.57, 4.32, 13.48], [-5.41, 7.76, 13.71], [1.22, 5.38, 13.97], [-3.12, 12.29, 14.62], [0.15, 1.09, 14.74], [-0.21, 2.97, 14.79], [-4.55, 9.96, 15.65], [2.19, 5.18, 15.7], [-3.22, 7.29, 15.82], [-5.98, 7.55, 16.47], [0.66, 5.17, 16.73], [-4.19, 8.61, 16.95], [-3.68, 12.02, 17.24], [-2.66, 9.32, 17.71], [-0.57, 6.08, 17.99], [1.68, 2.86, 18.22], [-4.29, 7.14, 18.48], [0.05, 0.74, 19.14], [0.18, 2.85, 19.25], [-0.24, 4.72, 19.29], [2.53, 5.01, 20.26], [-3.32, 6.93, 20.25], [-3.23, 9.11, 20.36], [1.0, 2.74, 21.03], [-4.92, 6.94, 21.26], [-4.07, 10.33, 21.64], [-2.13, 7.19, 21.74], [-2.6, 11.18, 22.44], [-6.04, 7.85, 22.5], [1.8, 4.77, 22.84], [-4.44, 8.96, 22.9], [-0.02, 2.6, 23.78], [0.09, 4.56, 23.38], [-0.22, 6.49, 23.76], [-4.45, 6.51, 6.55], [0.56, 8.28, 7.2], [-3.42, 3.45, 6.68], [-1.96, 10.58, 7.6], [-1.15, 8.06, 7.7], [-4.22, 5.0, 7.79], [1.75, 8.42, 8.56], [-2.66, 5.63, 8.64], [-2.11, 9.35, 9.03], [-5.38, 5.96, 9.12], [-0.29, 10.18, 9.45], [-1.5, 3.86, 10.19], [-1.42, 6.01, 10.16], [-1.7, 7.84, 10.26], [0.98, 8.22, 11.18], [-3.31, 3.44, 11.23], [-3.21, 5.55, 11.28], [-5.98, 5.79, 11.96], [-0.93, 10.07, 12.22], [1.32, 6.85, 12.45], [-2.1, 3.61, 12.73], [2.85, 7.56, 13.2], [-2.15, 10.97, 13.48], [0.1, 7.76, 13.71], [-4.29, 5.38, 13.97], [-1.53, 5.64, 14.62], [-1.43, 7.75, 14.74], [-1.79, 9.63, 14.79], [-2.96, 3.3, 15.65], [-3.32, 5.18, 15.7], [2.29, 7.29, 15.82], [-0.46, 7.55, 16.47], [-4.85, 5.17, 16.73], [1.32, 8.61, 16.95], [-2.1, 5.37, 17.24], [-1.07, 2.66, 17.71], [-6.08, 6.08, 17.99], [0.1, 9.52, 18.22], [1.22, 7.14, 18.48], [-1.57, 7.39, 19.14], [-1.46, 9.52, 19.21], [-1.82, 11.39, 19.29], [-3.15, 5.07, 20.31], [2.2, 6.84, 20.22], [-1.66, 2.4, 20.24], [-0.55, 9.41, 20.96], [0.63, 6.96, 21.19], [-2.63, 3.49, 21.37], [-0.55, 0.56, 21.76], [-1.2, 4.53, 22.06], [-0.55, 7.89, 22.53], [-3.59, 4.67, 23.88], [1.09, 9.0, 22.83], [-1.46, 9.2, 23.61], [-1.49, 11.07, 24.06], [-5.68, 6.6, 23.98], [-0.25, 5.1, 36.54], [-2.5, 2.68, 36.08], [-0.15, 7.59, 36.63], [-2.5, 5.07, 35.63], [1.15, 6.61, 34.49], [-1.02, 4.28, 33.71], [1.19, 9.04, 33.7], [-0.95, 6.73, 33.08], [-3.63, 3.81, 31.83], [0.47, 5.89, 31.17], [-1.22, 4.03, 31.19], [0.52, 8.32, 30.54], [-2.15, 5.4, 29.28], [-0.41, 9.72, 28.65], [0.26, 5.64, 28.66], [-1.93, 3.26, 27.9], [-0.66, 7.05, 26.73], [-3.02, 4.7, 25.96], [-0.66, 9.47, 26.17], [-0.58, 4.74, 25.78], [-4.98, 9.54, 36.54], [-0.14, 0.47, 36.08], [2.22, 5.38, 36.63], [-0.13, 2.85, 35.63], [-3.59, 11.05, 34.49], [-5.75, 8.72, 33.71], [3.55, 6.83, 33.7], [1.41, 4.51, 33.08], [-1.27, 1.59, 31.83], [-4.26, 10.32, 31.17], [-5.96, 8.47, 31.19], [2.88, 6.11, 30.53], [0.2, 3.2, 29.26], [1.95, 7.49, 28.61], [-4.47, 10.08, 28.69], [0.45, 1.06, 27.94], [1.71, 4.8, 26.76], [-0.49, 2.36, 25.96], [1.75, 7.21, 26.05], [-5.16, 9.3, 25.66], [-2.62, 7.32, 36.54], [-4.87, 4.9, 36.08], [-2.51, 9.81, 36.63], [-4.86, 7.29, 35.63], [-1.22, 8.83, 34.49], [-3.38, 6.5, 33.71], [-1.18, 11.26, 33.7], [-3.32, 8.95, 33.08], [-6.0, 6.03, 31.83], [-1.89, 8.1, 31.17], [-3.59, 6.25, 31.19], [-1.85, 10.54, 30.54], [-4.51, 7.64, 29.3], [-2.77, 11.93, 28.61], [-2.08, 7.83, 28.67], [-4.27, 5.5, 27.99], [-3.03, 9.21, 26.83], [-5.21, 6.84, 26.02], [-2.98, 11.6, 26.1], [-2.84, 7.1, 25.49]], "largest_force_eV_per_A": 0.039}, "notes_on_the_results": {"warnings": ["The crystals have begun to react or mix, and the values include that. These atoms have lost at least half of their shortest bonds to their own crystal, and are bonded to the other: 1 O of Ta₂O₅ (from Ta to Nb)."]}, "run_times": ["structure search with the learned potential PET-MAD and D3 (172 atoms): 363 s on 16 vCPUs (Intel Xeon).", "r²SCAN+rVV10 potentials and edges of a bulk crystal in our DFT code (14 atoms): 9 s on 16 vCPUs (Intel Xeon).", "HSE06 band edges of a bulk crystal in our DFT code (14 atoms): 10 s on 16 vCPUs (AMD EPYC).", "r²SCAN+rVV10 relaxation of a slab in our DFT code, 3 runs (60 to 172 atoms): 41 to 410 s each on 16 vCPUs (AMD EPYC).", "r²SCAN+rVV10 single point of a slab in our DFT code, 3 runs (60 to 172 atoms): 51 to 304 s each on 16 vCPUs (AMD EPYC, Intel Xeon)."]}